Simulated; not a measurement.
{"material": "Fm-3m NbN(100) on Pnma BiF₃(010)", "family": "metals on semiconductors and insulators", "design": {"substrate": "BiF3", "film": "NbN", "fit": 1}, "method": "One abrupt interface between two stoichiometric slabs in vacuum, at 0 K, with the film strained to the substrate. Indices are on the axes of each space group's standard setting. Each crystal was relaxed beforehand in r²SCAN+rVV10 in VASP. The learned potential PET-MAD ranked its faces and endings, and with D3 chose the arrangement, and but for magnetic metals and some other magnets set the film's thinning and inner displacements and each slab's far face, which DFT holds as they are. r²SCAN+rVV10 in our DFT code (PAW, 480 eV, dipole correction) relaxed up to 6 Å on each side of the interface, and the same atoms of each slab alone, for up to three pairs of endings. The values are those of the pair with the highest work of separation less the cost of its two cuts, which is the potential's less what the bare slabs gain in DFT. Band edges are those of the unstrained bulk crystals in HSE06, plus any spin–orbit shift, lined up by the atoms' potentials in each slab's middle, and followed to the interface along any field there. The spin–orbit shifts of BiF₃ are HSE06's own, on that build. They're how far the whole zone's edges move, against the mean potential, when the coupling is turned on.", "check_against_measurements": {"summary": "The barriers were compared with published measurements on 249 pairs, whatever face was measured and with a pair's two barriers related by its measured gap, and were 0.45 eV off for electrons and 0.53 for holes (root mean square), with the largest misses on wide gaps. Their differences between two substrates under one metal beat predicting none, though for electrons only narrowly without the gaps of over 5 eV, but those between two metals on one substrate didn't: they were 0.44 eV off against 0.38, though 70% of those measured at 0.2 eV or more had the right sign. The works were compared with those of 62 pairs, mostly from liquid drops on ceramics or glass and then raised by 28% (the median by which the solid metals' calculated surface energies exceed their liquids' measured surface tensions), and were 0.76 J/m² too high on average, most of all on nitrides, SiC and diamond, and their differences were worse than predicting none (1.04 against 0.54 J/m²). The dipole is unchecked. Where two metals' barriers were calculated to differ by 0.65 eV or more, the measured difference was typically a third of that, so a ranking of metals is the calculation's, and may not hold in real contacts. The 25 electron barriers that were calculated at 0.6 eV or less, with 1.5 eV or more for holes, were 0.5 eV too low on average. About a fifth of the library was added after this comparison: most of its magnets, ordered alloys and semimetals, every crystal of over 24 atoms, and those with Pr, Nd or a noble gas. Eleven electron barriers with those metals, seven of them Cr's, were then 0.77 eV off, or 0.43 without Cr on BN, which was 2.2 eV too low. Three more were stopped unfinished.", "properties": {"electron barrier": {"bar": "missed, with an error in a change of substrate of 0.63 eV, against a bar of 0.40 and 1.31 for predicting no change", "least_change_taken_as_resolved": "0.65 eV"}, "hole barrier": {"bar": "missed, with an error in a change of substrate of 0.80 eV, against a bar of 0.40 and 1.71 for predicting no change", "least_change_taken_as_resolved": "0.8 eV"}}, "failed": {"a barrier's change between two metals on one substrate": "an error of 0.44 eV, against a bar of 0.40 and 0.38 for predicting no change", "work of separation": "an error in a change of 1.04 J/m², against a bar of 0.45 and 0.54 for predicting no change"}}, "known_limit": "Against measurements of liquid metals on crystals with a gap, this method's works of separation did worse than predicting no change. They are those of ideal, clean faces, and can be many times the measured ones, above all on diamond, SiC and nitrides.", "warnings": ["Nothing tests how far the two crystals would react in time, or whether this interface could be grown. Other faces, endings or oxygen contents can give very different values."], "caution": "Some of these results are doubtful; see the notes after them.", "substrate": {"formula": "BiF3", "space_group": "Pnma", "lattice_lengths_A": [6.781, 7.146, 4.369], "face": "(010)", "cells_in_the_ending": 1, "outer_planes_before_relaxing": "F₂, Bi₂F₂ at 1.3 Å, F₂ at 2.6 Å", "on_the_relaxed_bare_face": "each element's outermost atom lies at a depth of 0.0 Å for F and 1.3 Å for Bi", "hse06_gap_eV": 5.42, "r2scan_rvv10_gap_without_spin_orbit_coupling_eV": 5.67, "spin_orbit_coupling_included": true, "bare_ionisation_energy_eV": 9.48, "bare_electron_affinity_eV": 4.07}, "film": {"formula": "NbN", "space_group": "Fm-3m", "lattice_lengths_A": [4.404, 4.404, 4.404], "face": "(100)", "cells_in_the_ending": 1, "outer_planes_before_relaxing": "NbN, NbN at 2.2 Å", "on_the_relaxed_bare_face": "each element's outermost atom lies at a depth of 0.0 Å for N and 0.3 Å for Nb", "note": "The lattice lengths are the unstrained crystal's, and the bare levels the strained film's.", "bare_work_function_eV": 2.99}, "fit": "6 cells of NbN(100) on 2 of BiF₃(010), with [001] along [001], in 59.3 Å² and 168 atoms; the film is strained by +2.6% and −0.8% in the plane and +0.0% along its normal", "values": {"electron_barrier_eV": 0.07, "hole_barrier_eV": 5.35, "work_of_separation_J_per_m2": 1.44, "shortest_distance_across_A": 2.11, "interface_dipole_eV": -1.15}, "standard_errors": {}, "definitions": {"electron_barrier_eV": "The substrate's conduction edge less the Fermi level.", "hole_barrier_eV": "The Fermi level less the substrate's valence edge.", "work_of_separation_J_per_m2": "The energy to part the interface into two relaxed slabs, with the film still strained.", "shortest_distance_across_A": "The shortest distance between an atom of the substrate and one of the film.", "interface_dipole_eV": "How far joining raises the film's levels against the substrate's, from where a common vacuum level puts them."}, "search": ["the learned potential PET-MAD, with D3's dispersion, relaxed 32 placings, and has a work of separation of 1.38 J/m² for this one", "BiF₃ ends, before relaxing and in one cell of its face, in F₂, Bi₂F₂ at 1.3 Å, F₂ at 2.6 Å", "NbN ends, before relaxing and in one cell of its face, in NbN, NbN at 2.2 Å"], "other_endings": [], "bonding": "shortest distance across 2.11 Å (Nb–F, the film's atom first); contacts within 1.17 times their covalent radii and 0.7 Å of both atoms' shortest: Nb–F 8.4 per nm² at 2.11–2.27 Å, Nb–Bi 1.7 per nm² at 3.02 Å", "structure": {"cell_A": [[4.369, 0.0, 0.0], [0.0, 13.561, 0.0], [0.0, 0.0, 48.0]], "symbols": "F F Bi Bi F F F F F F Bi Bi F F F F F F Bi Bi F F F F F F Bi Bi F F F F F F Bi Bi F F F F F F Bi Bi F F F F F F Bi Bi F F F F F F Bi Bi F F F F F F Bi Bi F F F F F F Bi Bi F F F F F F Bi Bi F F F F F F Bi Bi F F F F Nb N Nb N Nb N Nb N Nb N Nb N Nb N Nb N Nb N Nb N Nb N Nb N Nb N Nb N Nb N Nb N Nb N Nb N Nb N Nb N Nb N Nb N Nb N Nb N Nb N Nb N Nb N Nb N Nb N Nb N Nb N Nb N Nb N Nb N Nb N Nb N", "substrate_atoms": 96, "positions_from_the_learned_potential_A": [[2.68, 4.44, 7.0], [3.87, 1.04, 7.0], [3.96, 5.99, 8.28], [2.58, 2.6, 8.29], [0.31, 3.41, 8.34], [1.88, 0.02, 8.34], [3.91, 1.08, 9.63], [2.64, 4.47, 9.62], [0.41, 5.68, 10.6], [1.77, 2.29, 10.59], [0.29, 0.84, 11.9], [1.88, 4.24, 11.9], [4.07, 3.29, 11.9], [2.48, 6.68, 11.9], [1.76, 2.28, 13.21], [0.43, 5.67, 13.21], [2.61, 4.5, 14.18], [3.94, 1.11, 14.18], [4.07, 5.9, 15.48], [2.48, 2.51, 15.48], [0.3, 3.49, 15.48], [1.88, 0.1, 15.48], [3.94, 1.11, 16.78], [2.61, 4.5, 16.78], [0.43, 5.67, 17.76], [1.76, 2.28, 17.76], [0.3, 0.88, 19.06], [1.89, 4.27, 19.06], [4.07, 3.29, 19.06], [2.48, 6.68, 19.06], [1.76, 2.28, 20.36], [0.43, 5.67, 20.36], [2.61, 4.5, 21.33], [3.94, 1.11, 21.33], [4.03, 5.81, 22.53], [2.48, 2.39, 22.68], [0.19, 3.47, 22.72], [1.88, 0.09, 22.45], [3.93, 0.97, 23.85], [2.43, 4.65, 23.86], [0.23, 5.66, 25.12], [1.95, 2.39, 24.96], [3.83, 1.08, 27.23], [1.93, 4.3, 26.03], [4.33, 3.32, 26.33], [2.41, 6.67, 25.95], [2.49, 3.15, 27.98], [0.42, 5.93, 27.81], [2.68, 11.22, 7.0], [3.87, 7.82, 7.0], [3.96, 12.77, 8.28], [2.58, 9.38, 8.29], [0.31, 10.19, 8.34], [1.88, 6.8, 8.34], [3.91, 7.86, 9.63], [2.64, 11.25, 9.62], [0.41, 12.46, 10.6], [1.77, 9.07, 10.59], [0.29, 7.62, 11.9], [1.88, 11.02, 11.9], [4.07, 10.07, 11.9], [2.48, 13.46, 11.9], [1.76, 9.06, 13.21], [0.43, 12.45, 13.21], [2.61, 11.28, 14.18], [3.94, 7.89, 14.18], [4.07, 12.68, 15.48], [2.48, 9.29, 15.48], [0.3, 10.27, 15.48], [1.88, 6.88, 15.48], [3.94, 7.89, 16.78], [2.61, 11.28, 16.78], [0.43, 12.45, 17.76], [1.76, 9.06, 17.76], [0.3, 7.66, 19.06], [1.89, 11.05, 19.06], [4.07, 10.07, 19.06], [2.48, 13.46, 19.06], [1.76, 9.06, 20.36], [0.43, 12.45, 20.36], [2.61, 11.28, 21.33], [3.94, 7.89, 21.33], [4.16, 12.72, 22.54], [2.48, 9.25, 22.56], [0.22, 10.19, 22.6], [1.95, 6.92, 22.58], [4.08, 7.89, 23.95], [2.18, 11.53, 23.98], [0.72, 13.03, 26.12], [2.07, 9.03, 25.24], [4.31, 7.69, 26.15], [1.88, 11.11, 26.12], [4.28, 10.48, 25.46], [2.9, 12.54, 27.97], [2.79, 8.17, 27.94], [0.61, 10.21, 27.93], [0.43, 12.51, 40.73], [2.61, 12.51, 41.0], [2.61, 12.52, 38.81], [0.42, 12.52, 38.63], [0.42, 12.51, 36.47], [2.61, 12.51, 36.47], [2.75, 12.35, 34.3], [0.57, 12.69, 34.33], [0.46, 12.36, 32.14], [2.64, 12.67, 32.14], [2.73, 12.38, 30.05], [0.54, 12.53, 29.96], [0.43, 3.47, 40.73], [2.61, 3.47, 41.0], [2.61, 3.48, 38.81], [0.42, 3.48, 38.63], [0.42, 3.46, 36.47], [2.61, 3.46, 36.47], [2.74, 3.32, 34.29], [0.56, 3.66, 34.33], [0.45, 3.32, 32.13], [2.64, 3.63, 32.14], [2.64, 3.32, 30.06], [0.46, 3.49, 29.94], [2.61, 1.21, 40.73], [0.43, 1.21, 41.0], [0.43, 1.22, 38.81], [2.61, 1.22, 38.63], [2.61, 1.2, 36.47], [0.42, 1.2, 36.47], [0.56, 1.39, 34.31], [2.75, 1.04, 34.33], [2.62, 1.37, 32.14], [0.44, 1.06, 32.14], [0.5, 1.3, 30.01], [2.64, 1.16, 29.93], [0.43, 7.99, 40.73], [2.61, 7.99, 41.0], [2.61, 8.0, 38.81], [0.42, 8.0, 38.63], [0.42, 7.99, 36.47], [2.61, 7.99, 36.47], [2.75, 7.83, 34.28], [0.57, 8.17, 34.32], [0.46, 7.83, 32.12], [2.65, 8.15, 32.11], [2.71, 7.88, 29.99], [0.52, 8.03, 29.95], [2.61, 5.73, 40.73], [0.43, 5.73, 41.0], [0.43, 5.74, 38.81], [2.61, 5.74, 38.63], [2.61, 5.73, 36.47], [0.42, 5.73, 36.47], [0.56, 5.9, 34.28], [2.74, 5.56, 34.32], [2.64, 5.89, 32.12], [0.45, 5.58, 32.09], [0.47, 5.87, 29.98], [2.65, 5.7, 29.92], [2.61, 10.25, 40.73], [0.43, 10.25, 41.0], [0.43, 10.26, 38.81], [2.61, 10.26, 38.63], [2.61, 10.25, 36.47], [0.42, 10.25, 36.47], [0.56, 10.42, 34.29], [2.75, 10.08, 34.33], [2.66, 10.41, 32.15], [0.47, 10.11, 32.12], [0.53, 10.38, 30.01], [2.71, 10.23, 29.97]], "relaxed_positions_A": [[2.68, 4.44, 7.0], [3.87, 1.04, 7.0], [3.96, 5.99, 8.28], [2.58, 2.6, 8.29], [0.31, 3.41, 8.34], [1.88, 0.02, 8.34], [3.91, 1.08, 9.63], [2.64, 4.47, 9.62], [0.41, 5.68, 10.6], [1.77, 2.29, 10.59], [0.29, 0.84, 11.9], [1.88, 4.24, 11.9], [4.07, 3.29, 11.9], [2.48, 6.68, 11.9], [1.76, 2.28, 13.21], [0.43, 5.67, 13.21], [2.61, 4.5, 14.18], [3.94, 1.11, 14.18], [4.07, 5.9, 15.48], [2.48, 2.51, 15.48], [0.3, 3.49, 15.48], [1.88, 0.1, 15.48], [3.94, 1.11, 16.78], [2.61, 4.5, 16.78], [0.43, 5.67, 17.76], [1.76, 2.28, 17.76], [0.3, 0.88, 19.06], [1.89, 4.27, 19.06], [4.07, 3.29, 19.06], [2.48, 6.68, 19.06], [1.76, 2.28, 20.36], [0.43, 5.67, 20.36], [2.61, 4.5, 21.33], [3.94, 1.11, 21.33], [4.04, 5.89, 22.58], [2.49, 2.47, 22.72], [0.23, 3.48, 22.72], [1.86, 0.1, 22.48], [3.9, 1.01, 23.85], [2.51, 4.59, 23.86], [0.35, 5.73, 24.94], [1.84, 2.36, 24.9], [3.72, 1.01, 27.16], [1.82, 4.26, 26.01], [4.16, 3.37, 26.04], [2.53, 6.57, 25.88], [2.56, 3.12, 27.87], [0.45, 5.87, 27.65], [2.68, 11.22, 7.0], [3.87, 7.82, 7.0], [3.96, 12.77, 8.28], [2.58, 9.38, 8.29], [0.31, 10.19, 8.34], [1.88, 6.8, 8.34], [3.91, 7.86, 9.63], [2.64, 11.25, 9.62], [0.41, 12.46, 10.6], [1.77, 9.07, 10.59], [0.29, 7.62, 11.9], [1.88, 11.02, 11.9], [4.07, 10.07, 11.9], [2.48, 13.46, 11.9], [1.76, 9.06, 13.21], [0.43, 12.45, 13.21], [2.61, 11.28, 14.18], [3.94, 7.89, 14.18], [4.07, 12.68, 15.48], [2.48, 9.29, 15.48], [0.3, 10.27, 15.48], [1.88, 6.88, 15.48], [3.94, 7.89, 16.78], [2.61, 11.28, 16.78], [0.43, 12.45, 17.76], [1.76, 9.06, 17.76], [0.3, 7.66, 19.06], [1.89, 11.05, 19.06], [4.07, 10.07, 19.06], [2.48, 13.46, 19.06], [1.76, 9.06, 20.36], [0.43, 12.45, 20.36], [2.61, 11.28, 21.33], [3.94, 7.89, 21.33], [4.06, 12.75, 22.57], [2.49, 9.29, 22.67], [0.2, 10.22, 22.62], [1.93, 6.9, 22.6], [4.02, 7.91, 23.9], [2.25, 11.47, 23.9], [0.54, 12.88, 25.9], [1.97, 8.99, 25.07], [4.34, 7.65, 26.22], [1.77, 11.06, 26.1], [4.18, 10.34, 25.46], [2.89, 12.41, 27.84], [2.79, 8.15, 27.79], [0.62, 10.11, 27.83], [0.55, 12.45, 40.63], [2.74, 12.45, 40.9], [2.73, 12.46, 38.71], [0.55, 12.46, 38.53], [0.54, 12.44, 36.38], [2.73, 12.44, 36.38], [2.74, 12.3, 34.2], [0.55, 12.59, 34.22], [0.55, 12.3, 32.02], [2.73, 12.61, 32.06], [2.75, 12.31, 29.97], [0.57, 12.45, 29.82], [0.55, 3.41, 40.63], [2.74, 3.41, 40.9], [2.73, 3.41, 38.71], [0.55, 3.42, 38.53], [0.54, 3.4, 36.38], [2.73, 3.4, 36.38], [2.71, 3.25, 34.2], [0.53, 3.55, 34.21], [0.54, 3.24, 32.0], [2.73, 3.57, 32.07], [2.69, 3.32, 29.97], [0.51, 3.44, 29.8], [2.73, 1.15, 40.63], [0.55, 1.15, 40.9], [0.55, 1.15, 38.71], [2.73, 1.16, 38.53], [2.73, 1.14, 36.38], [0.54, 1.14, 36.38], [0.55, 1.31, 34.22], [2.73, 1.01, 34.19], [2.73, 1.3, 31.97], [0.55, 0.99, 32.07], [0.55, 1.22, 29.92], [2.73, 1.09, 29.72], [0.55, 7.93, 40.63], [2.74, 7.93, 40.9], [2.73, 7.94, 38.71], [0.55, 7.94, 38.53], [0.54, 7.92, 36.38], [2.73, 7.92, 36.38], [2.73, 7.77, 34.2], [0.55, 8.06, 34.2], [0.55, 7.76, 31.98], [2.73, 8.08, 32.04], [2.73, 7.87, 29.93], [0.55, 7.96, 29.78], [2.73, 5.67, 40.63], [0.55, 5.67, 40.9], [0.55, 5.67, 38.71], [2.73, 5.68, 38.53], [2.73, 5.66, 36.38], [0.54, 5.66, 36.38], [0.53, 5.82, 34.19], [2.72, 5.53, 34.2], [2.72, 5.82, 31.98], [0.54, 5.5, 32.03], [0.52, 5.77, 29.91], [2.7, 5.64, 29.77], [2.73, 10.19, 40.63], [0.55, 10.19, 40.9], [0.55, 10.2, 38.71], [2.73, 10.2, 38.53], [2.73, 10.18, 36.38], [0.54, 10.18, 36.38], [0.54, 10.34, 34.2], [2.73, 10.05, 34.21], [2.74, 10.35, 32.01], [0.55, 10.03, 32.05], [0.56, 10.24, 29.95], [2.75, 10.14, 29.82]], "largest_force_eV_per_A": 0.073}, "notes_on_the_results": {"warnings": ["The joined cell has rearranged, moving an atom of F in BiF₃ by 2.4 Å, and another search could end elsewhere.", "The crystals have begun to react or mix, and the values include that. These atoms have lost at least half of their shortest bonds to their own crystal, and are bonded to the other: 1 Bi of BiF₃ (from F to Nb) and 1 F of BiF₃ (from Bi to Nb).", "The comparison with measurements had no search of the whole zone, and took every spin–orbit shift from r²SCAN, so it doesn't test how the edges of BiF₃ are found here."]}, "run_times": ["structure search with the learned potential PET-MAD and D3 (168 atoms): 665 s on 16 vCPUs (AMD EPYC).", "r²SCAN+rVV10 potentials and edges of a bulk crystal in our DFT code (16 atoms): 6 s on 16 vCPUs (AMD EPYC).", "HSE06 band edges of a bulk crystal in our DFT code (16 atoms): 12 s on 16 vCPUs (Intel Xeon).", "r²SCAN+rVV10 relaxation of a slab in our DFT code, 3 runs (72 to 168 atoms): 78 to 2,664 s each on 16 vCPUs (AMD EPYC, Intel Xeon).", "r²SCAN+rVV10 single point of a slab in our DFT code (168 atoms): 288 s on 60 vCPUs (Intel Xeon).", "r²SCAN+rVV10 single point of a slab in our DFT code, 2 runs (72 to 96 atoms): 134 to 147 s each on 16 vCPUs (AMD EPYC, Intel Xeon).", "HSE06 band edges of BiF₃, at listed points and over the zone, in our DFT code (16 atoms): 13 s on 16 vCPUs (AMD EPYC).", "HSE06 band edges of BiF₃ over the zone, without and with spin–orbit coupling, each started from r²SCAN, in our DFT code (16 atoms): 72 s on 16 vCPUs (Intel Xeon)."]}